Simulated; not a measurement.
{"formula": "PbBAsS4", "space_group": "P2_1", "property": "Bader charges", "method": {"name": "r²SCAN+rVV10, with Bader's analysis of the density", "program": "our DFT code", "known_error": "In our tests on over 100 crystals, our DFT code's and VASP's mean charges of an element differed by 0.01 e in the median, and by about 0.3 e at most, in perchlorates, where our DFT code's match a calculation with all the electrons."}, "notes": ["Sites are numbered by element in the order of the structure's list, and are given only where an element's atoms differ by 0.05 e or more.", "A Bader charge is not an oxidation state: in a salt it's usually smaller, and in an alloy it also counts how the atoms share the space.", "Our own script averages the atoms' charges, and gives any maximum of the density on a bond between two like atoms of a non-metal or metalloid to those atoms.", "The values leave out spin–orbit coupling.", "The remaining notes are on the crystal's structure and ground state.", "The gap in r²SCAN+rVV10 is typically 20 to 30% too narrow, by our tests.", "With spin–orbit coupling a gap in r²SCAN+rVV10 is usually too narrow, so it needn't be nearer the real one than the gap without."], "values": {"mean_charges_e": {"Pb": 1.08, "B": 1.77, "As": 0.93, "S": -0.95}, "charges_of_unlike_sites_e": {"S1": -1.07, "S2": -0.8, "S3": -0.95, "S4": -0.96}, "mean_basin_volumes_Å3": {"Pb": 25.3, "B": 3.9, "As": 19.8, "S": 27.3}}, "structure": {"cell": {"a": 5.969, "b": 6.092, "c": 9.191, "beta": 108.73}, "sites": [["Pb", "2a", 0.2395, 0, 0.43], ["B", "2a", 0.3194, 0.4489, 0.8078], ["As", "2a", 0.2056, 0.9509, 0.8253], ["S", "2a", 0.056, 0.4448, 0.8598], ["S", "2a", 0.083, 0.4475, 0.4084], ["S", "2a", 0.4705, 0.2002, 0.7826], ["S", "2a", 0.4712, 0.6982, 0.7861]], "relaxed_in": "r²SCAN+rVV10", "starting_structure": "a guess, made by putting other elements into another crystal's structure, and relaxing or resizing it with learned potentials"}, "ground_state": {"method": "r²SCAN+rVV10", "program": "our DFT code", "energy_above_hull_meV_per_atom": 12, "magnetic_order": "none"}, "run_times": {"this_property": ["Our DFT code, r²SCAN+rVV10 single point with Bader charges (14 atoms, 144 k-points): 19 s on 16 vCPUs (Intel Xeon)."]}}